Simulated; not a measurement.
{"film": "amorphous In–Ga–Zn oxide (In:Ga:Zn = 1:4:1)", "defect": "an oxygen vacancy", "series": "Oxygen vacancies in amorphous In–Ga–Zn oxide (In:Ga:Zn = 1:4:1), from site to site", "method": "Plane-wave PAW DFT in our DFT code, at the one k-point (¼, ¼, ¼) and at the film's own fixed lattice. r²SCAN found the structures, with the middle of a smooth cutoff at 330 eV in the searches and then at 540 eV. HSE06, DD-PBE0 and HISS are single points at those structures, at 510 eV. DD-PBE0 has 1/ε∞ = 0.294 of exact exchange, by the film's calculated ε∞, and HISS is a double range-separated hybrid. An even number of electrons was relaxed without spin, and then tested for a lower magnetic state in r²SCAN, but in the hybrids only at saddles with a narrow gap. \"HSE06, relaxed\" is no single point, but has each structure converged again in HSE06. At each charge DFT relaxed starting structures about the site, and for a full shell that stayed there a learned potential proposed more. The lowest form at the site was taken, which needn't be the lowest in the cell. Where hops were searched, it then settled, step by step, into any lower minimum that it reaches with its electrons kept, either over less than 0.2 eV or, if that minimum is no hop away, by a way no higher than its lowest hop. Values are for the settled form unless they say otherwise. A vacancy lies at that O site of the perfect film which is left over when all O are matched to those by the least movement, so it can move while trapped electrons stay on some of the same metals. An ionised one often settles at another site, and its main level then includes that move. Annealing, which wasn't done, would let an ionised one find lower sites and the glass close up further about it, and so raise its levels. A hop moves an O or H by over 1.5 Å to another site, or changes what an H is bonded to. It keeps any trapped electrons at every minimum and saddle on its way, and in r²SCAN has a barrier back of at least 0.15 eV. Its barrier is r²SCAN's highest saddle over the start, with no zero-point energy or correction for images. Where it has several, those within 0.1 eV of that one were tested too, and some lower ones, as where its prefactor is large. Its rate adds the waiting time over any of them that lengthens the wait by a quarter or more in some method. An untested one may still be the slowest. A rate is along that one way, and counts no time in any minimum but the start. A hop's end may fall further. A single hop may be undone, so these aren't the activation energies of diffusion. Climbing-image nudged elastic bands (NEBs) ran towards the likeliest neighbouring minima. A saddle was sought at each hump, and any that converged was relaxed down both sides, until saddles, or NEBs with no hump, joined the two ends, or a few rounds had run. The lowest hops found are given, with each sort of end in turn. Rates are from harmonic transition-state theory with quantum modes and no thermal expansion, times Skodje and Truhlar's tunnelling factor for a parabolic barrier. A prefactor is one saddle's rate divided by exp(−barrier/kT), so it includes the zero-point energy, which the barrier leaves out. Every method's rate has r²SCAN's prefactor, in which any other mode within 15 cm⁻¹ of zero counts as 15. The modes are the whole cell's, at the lower cutoff. Structures and charges are r²SCAN's. In, Ga and Zn count as bonded to O within 2.65, 2.35 and 2.5 Å, and to H within 2.45, 2.2 and 2.25. A bond to O is broken or made if it passes that by 0.15 Å on both sides. Coordinates are in Å from the O, the vacant site, the H or the middle of two H.", "film's_making": "The film is modelled by 8 cubic, periodic and stoichiometric cells of 174 atoms, with no surface and no hydrogen of their own. A learned potential cooled each from a melt, at 10 K/ps from 1,900 to 700 K, at no pressure. r²SCAN relaxed the cells to zero pressure, though a cube keeps a shear stress of about 1 GPa, and aged them: it put a vacancy (neutral, and +2) or a proton at each O, or a hydride beside each metal atom, relaxed, undid that and relaxed again, and kept any form that was over 0.04 eV lower with no O–O or metal–metal bond. A wider search can still find lower ones. A sputtered or ALD film isn't made so, and its structure may differ.", "known_errors": "At 34 sites r²SCAN's search was repeated with twice the effort and another seed. Of their 50 lowest barriers, 37 stayed within 0.05 eV. The rest moved by a median of 24%, and three several-fold, mostly as the defect began in another form. At the full cutoff and with opposite finite differences, 12 hops' r²SCAN prefactors moved by 0.08 of a decade (root mean square; 20%), but the harmonic approximation itself wasn't tested. Converged again in cells eight times as large, in r²SCAN at the lower cutoff, 61 barriers moved by 0.10 eV (root mean square; 12% of their mean), and most where the defect rearranges the film widely. Nine more had saddles whose filled level lay over r²SCAN's conduction edge or within 0.3 eV of it, and at least four of those ionised. Even with their electrons kept at the defect, the nine fell by 25% on average (17% in HSE06 at those structures), and two by over 75%. At the same structures, 31 r²SCAN barriers differed in VASP by 0.05 eV (root mean square; 6%). Against the RPA at the same structures, 36 barriers of defects with H were on average 12% lower in r²SCAN, and 7 to 8% in HSE06 and DD-PBE0, while HISS's scattered by 12%. For 24 of bare vacancies, the root mean square difference was 5% in HSE06 and DD-PBE0, 10% in r²SCAN and 14% in HISS. ", "lab_check": "We found no measured barrier or rate that is known to be this defect's, so these values are unchecked. Models of films' anneals and transistors' drift that were built on like calculations have missed their tests against measurements.", "cell": {"atoms": "In12 Ga48 Zn12 O102", "side_Å": 12.86, "film's_density_g/cm³": 5.53}, "site": "cell 5, site 85 (InGa2), an O that was chosen at random, apart from its cell's others", "charges": [{"charge": "+2", "start": {"vacant_O_site_in_the_perfect_film": {"its_metals_(and_how_many_O_each_has)": "Ga at 1.87 Å (5 O), Ga at 2.10 Å (5 O), In at 2.18 Å (6 O)", "Bader_charge_e": -1.31, "electron's_potential_energy_over_the_mean_at_O_eV": 0.67}}, "search": "13 relaxations at neighbouring places, 26 NEBs and 29 saddles, after pooling with another search in this cell", "hops": [{"hop": "the vacancy moves", "saddles_on_the_way": 2, "film's_change": {"furthest_move": "O by 1.96 Å", "move_over_0.5_Å": "2 O", "bonds_broken": "1 Ga–O and 1 Zn–O", "bonds_made": "1 Ga–O and 1 Zn–O"}, "saddle": {"its_unstable_mode_moves_most": "O", "moving_O's_metals": "Ga at 1.79 Å (4 O), In at 2.06 Å (5 O), Zn at 2.43 Å (5 O)", "atoms_within_3.5_Å_of_the_moving_O_xyz": "O 0.00 0.00 0.00; Ga 0.99 1.10 1.00; In 0.32 -1.74 -1.04; Zn 0.94 1.14 -1.92; O 1.36 2.35 -0.30; O 0.40 -0.51 -2.74; O -1.86 2.15 0.08; O 1.70 -2.26 0.53; O 2.58 0.27 1.59; O -1.63 -2.43 -0.97; O -2.87 -0.58 1.10; O 0.47 1.83 2.65; Ga -2.95 -1.23 -0.64; Ga -2.34 1.72 -1.66; O -0.74 2.25 -2.37; Ga 2.08 -1.44 2.28; Ga -2.90 1.28 1.30", "imaginary_wavenumber_cm⁻¹": 89}, "end": {"metals_about_the_emptied_site": "InGa2"}, "end_over_the_start_eV": {"r²SCAN": -0.03, "HSE06": 0.0, "DD-PBE0": 0.05, "HISS": 0.16, "HSE06, relaxed": -0.01}, "barrier_eV": {"r²SCAN": 0.36, "HSE06": 0.33, "DD-PBE0": 0.34, "HISS": 0.36, "HSE06, relaxed": 0.32}, "barrier's_range_across_methods": {"eV": 0.05, "percent_of_their_mean": 14}, "zero-point_change_eV": -0.01, "other_saddles_that_slow_it": [{"over_r²SCAN's_highest_eV": {"r²SCAN": -0.01, "HSE06": -0.02, "DD-PBE0": -0.03, "HISS": -0.04}, "imaginary_wavenumber_cm⁻¹": 65, "zero-point_change_eV": -0.01, "prefactor_THz": {"100 °C": 9.5, "250 °C": 9.9, "400 °C": 10.0}}], "rates": {"100 °C": {"prefactor_THz": 9.5, "log10_of_the_rate_per_second": {"r²SCAN": 7.9, "HSE06": 8.3, "DD-PBE0": 8.3, "HISS": 7.9, "HSE06, relaxed": 8.5}, "range_in_decades": 0.6}, "250 °C": {"prefactor_THz": 9.6, "log10_of_the_rate_per_second": {"r²SCAN": 9.3, "HSE06": 9.6, "DD-PBE0": 9.5, "HISS": 9.3, "HSE06, relaxed": 9.7}, "range_in_decades": 0.4}, "400 °C": {"prefactor_THz": 9.7, "log10_of_the_rate_per_second": {"r²SCAN": 10.1, "HSE06": 10.3, "DD-PBE0": 10.3, "HISS": 10.1, "HSE06, relaxed": 10.4}, "range_in_decades": 0.3}}, "notes": ["Its rates count the other saddle given too, while the barrier and the prefactor beside them are those of r²SCAN's highest alone. A height over it is from single points at both saddles, as the search left them, with spin tested only at a narrow gap. Relaxed HSE06 takes HSE06's."]}, {"hop": "the vacancy moves", "saddles_on_the_way": 1, "film's_change": {"furthest_move": "O by 1.88 Å", "move_over_0.5_Å": "4 O, 4 Ga and 1 In", "bonds_broken": "2 In–O and 2 Ga–O", "bonds_made": "2 In–O and 3 Ga–O"}, "saddle": {"its_unstable_mode_moves_most": "O", "moving_O's_metals": "Ga at 1.82 Å (4 O), Ga at 1.92 Å (5 O)", "atoms_within_3.5_Å_of_the_moving_O_xyz": "O 0.00 0.00 0.00; Ga -0.63 1.69 -0.24; Ga 1.07 -0.05 1.59; Ga 1.87 -1.07 -1.26; O 2.54 -0.55 0.50; O 0.05 -1.75 2.00; O 0.55 2.19 -1.54; O -2.58 -0.74 0.74; O 1.64 1.79 1.41; Ga -1.75 -1.36 2.18; O -2.49 1.80 -0.74; O 1.46 -2.76 -0.57; In -2.41 -1.89 -1.02; Ga 0.30 -3.14 0.80; O 2.73 0.54 -1.97; O -0.81 3.26 0.83", "imaginary_wavenumber_cm⁻¹": 105}, "end": {"metals_about_the_emptied_site": "Ga3"}, "end_over_the_start_eV": {"r²SCAN": 0.81, "HSE06": 0.98, "DD-PBE0": 1.09, "HISS": 1.35, "HSE06, relaxed": 0.97}, "barrier_eV": {"r²SCAN": 1.06, "HSE06": 1.2, "DD-PBE0": 1.29, "HISS": 1.55, "HSE06, relaxed": 1.2}, "barrier's_range_across_methods": {"eV": 0.49, "percent_of_their_mean": 39}, "zero-point_change_eV": -0.12, "rates": {"100 °C": {"prefactor_THz": 1700.0, "log10_of_the_rate_per_second": {"r²SCAN": 0.9, "HSE06": -0.9, "DD-PBE0": -2.2, "HISS": -5.7, "HSE06, relaxed": -1.0}, "range_in_decades": 6.6}, "250 °C": {"prefactor_THz": 960.0, "log10_of_the_rate_per_second": {"r²SCAN": 4.8, "HSE06": 3.5, "DD-PBE0": 2.5, "HISS": 0.1, "HSE06, relaxed": 3.4}, "range_in_decades": 4.7}, "400 °C": {"prefactor_THz": 760.0, "log10_of_the_rate_per_second": {"r²SCAN": 6.9, "HSE06": 5.9, "DD-PBE0": 5.2, "HISS": 3.3, "HSE06, relaxed": 5.9}, "range_in_decades": 3.6}}}, {"hop": "the vacancy moves", "saddles_on_the_way": 2, "film's_change": {"furthest_move": "O by 1.53 Å", "move_over_0.5_Å": "2 O and 4 Ga", "bonds_broken": "2 In–O and 3 Ga–O", "bonds_made": "1 In–O and 4 Ga–O"}, "saddle": {"its_unstable_mode_moves_most": "O", "moving_O's_metals": "Ga at 1.84 Å (4 O), Ga at 2.24 Å (5 O)", "atoms_within_3.5_Å_of_the_moving_O_xyz": "O 0.00 0.00 0.00; Ga -1.42 0.30 1.14; Ga 0.93 -2.02 -0.28; Ga 0.84 2.22 -0.23; O 2.29 -0.84 -1.00; O 1.70 -1.79 1.48; Ga 1.71 0.21 -2.41; In 2.68 0.20 1.31; O -1.26 -0.70 2.66; O 1.07 1.89 -2.16; O 2.61 1.71 -0.06; O -1.41 1.99 1.97; O 1.31 0.46 2.82; O -3.14 0.45 0.35; Ga 0.49 -1.27 2.92; O -0.76 3.04 -0.76; O 0.44 -0.62 -3.37", "imaginary_wavenumber_cm⁻¹": 184}, "end": {"metals_about_the_emptied_site": "InGa2"}, "end_over_the_start_eV": {"r²SCAN": 0.52, "HSE06": 0.67, "DD-PBE0": 0.76, "HISS": 0.97, "HSE06, relaxed": 0.67}, "barrier_eV": {"r²SCAN": 1.19, "HSE06": 1.32, "DD-PBE0": 1.4, "HISS": 1.59, "HSE06, relaxed": 1.32}, "barrier's_range_across_methods": {"eV": 0.39, "percent_of_their_mean": 29}, "zero-point_change_eV": -0.1, "rates": {"100 °C": {"prefactor_THz": 830.0, "log10_of_the_rate_per_second": {"r²SCAN": -1.2, "HSE06": -2.9, "DD-PBE0": -4.0, "HISS": -6.5, "HSE06, relaxed": -2.9}, "range_in_decades": 5.3}, "250 °C": {"prefactor_THz": 560.0, "log10_of_the_rate_per_second": {"r²SCAN": 3.3, "HSE06": 2.0, "DD-PBE0": 1.2, "HISS": -0.5, "HSE06, relaxed": 2.1}, "range_in_decades": 3.8}, "400 °C": {"prefactor_THz": 480.0, "log10_of_the_rate_per_second": {"r²SCAN": 5.8, "HSE06": 4.8, "DD-PBE0": 4.2, "HISS": 2.8, "HSE06, relaxed": 4.8}, "range_in_decades": 2.9}}}, {"hop": "the vacancy moves", "saddles_on_the_way": 2, "film's_change": {"furthest_move": "O by 3.64 Å", "move_over_0.5_Å": "1 O, 3 Ga and 1 In", "bonds_broken": "3 In–O and 3 Ga–O", "bonds_made": "3 In–O and 3 Ga–O"}, "saddle": {"its_unstable_mode_moves_most": "O", "moving_O's_metals": "Ga at 1.78 Å (4 O), In at 2.11 Å (5 O)", "atoms_within_3.5_Å_of_the_moving_O_xyz": "O 0.00 0.00 0.00; Ga 1.63 0.05 0.72; In -1.70 -1.07 0.64; O 1.79 -1.86 1.10; O -2.71 0.31 -0.88; O 1.14 2.65 1.10; O 2.99 1.06 -0.20; O 1.43 1.25 -2.58; In 0.73 -0.62 -3.07; O -0.78 -2.68 1.68; Ga -0.45 2.56 1.99; O -1.10 -1.45 -2.75; Ga -2.49 2.10 -0.57; O -2.37 -0.14 2.41; O 2.53 0.34 2.35", "imaginary_wavenumber_cm⁻¹": 61}, "end": {"metals_about_the_emptied_site": "InGa2"}, "end_over_the_start_eV": {"r²SCAN": 1.16, "HSE06": 1.29, "DD-PBE0": 1.4, "HISS": 1.63, "HSE06, relaxed": 1.29}, "barrier_eV": {"r²SCAN": 1.34, "HSE06": 1.46, "DD-PBE0": 1.55, "HISS": 1.72, "HSE06, relaxed": 1.46}, "barrier's_range_across_methods": {"eV": 0.39, "percent_of_their_mean": 26}, "zero-point_change_eV": -0.09, "rates": {"100 °C": {"prefactor_THz": 270.0, "log10_of_the_rate_per_second": {"r²SCAN": -3.7, "HSE06": -5.3, "DD-PBE0": -6.5, "HISS": -8.9, "HSE06, relaxed": -5.2}, "range_in_decades": 5.2}, "250 °C": {"prefactor_THz": 180.0, "log10_of_the_rate_per_second": {"r²SCAN": 1.4, "HSE06": 0.2, "DD-PBE0": -0.7, "HISS": -2.4, "HSE06, relaxed": 0.2}, "range_in_decades": 3.7}, "400 °C": {"prefactor_THz": 160.0, "log10_of_the_rate_per_second": {"r²SCAN": 4.2, "HSE06": 3.3, "DD-PBE0": 2.6, "HISS": 1.3, "HSE06, relaxed": 3.3}, "range_in_decades": 2.9}}}]}, {"charge": "0", "start": {"vacant_O_site_in_the_perfect_film": {"its_metals_(and_how_many_O_each_has)": "Ga at 1.87 Å (5 O), Ga at 2.10 Å (5 O), In at 2.18 Å (6 O)", "Bader_charge_e": -1.31, "electron's_potential_energy_over_the_mean_at_O_eV": 0.67}, "trapped_electrons": {"of_the_highest_filled_level": "Ga with 4 O has 25% (and gains 0.67 e), In with 4 O has 20% (and gains 0.54 e)", "closest_of_those_metals": "Ga–In at 2.97 Å, against 3.56 in the perfect film"}}, "search": "14 relaxations at neighbouring places, 14 NEBs and 19 saddles", "ionising": "It can give electrons to the conduction band. In r²SCAN the lowest such way found has its top 0.22 eV over the start. That is only an upper bound, and has no rate, since the band lies well over its true edge at this k-point.", "hops": "None with a converged saddle and its electrons trapped all the way was found within about 3.5 eV, which doesn't show that there is none."}], "note_on_the_runs": "A run of rough relaxations has up to four, with the time of all and the steps of the longest.", "run_times": ["rough r²SCAN relaxations of a search, in our DFT code, 8 runs (173 atoms): 193 to 1,589 s each on 4 vCPUs (AMD EPYC, Intel Xeon).", "rough r²SCAN bands, with their saddles and descents, in our DFT code, 24 runs (173 atoms): 203 to 3,645 s each on 8 vCPUs (AMD EPYC, Intel Xeon).", "rough r²SCAN bands, with their saddles and descents, in our DFT code, 16 runs (173 atoms): 198 to 3,654 s each on 4 vCPUs (AMD EPYC, Intel Xeon).", "a rough r²SCAN saddle and its descents, in our DFT code, 2 runs (173 atoms): 347 to 440 s each on 4 vCPUs (AMD EPYC 9755).", "r²SCAN saddle search and single point, in our DFT code, 5 runs (173 atoms): 175 to 456 s each on 8 vCPUs (AMD EPYC, Intel Xeon).", "single points in HSE06, DD-PBE0, HISS, with the search for lower states, in our DFT code, 8 runs (173 atoms): 38 to 55 s each on one H100.", "HSE06 saddle search and single point, in our DFT code, 4 runs (173 atoms): 29 to 33 s each on one H100.", "r²SCAN relaxation and single point, in our DFT code, 4 runs (173 atoms): 149 to 631 s each on 8 vCPUs (AMD EPYC, AMD EPYC 9755, Intel Xeon).", "HSE06 relaxation and single point, in our DFT code, 4 runs (173 atoms): 23 to 43 s each on one H100.", "the whole cell's rough r²SCAN force constants, by finite differences, in our DFT code, 6 runs (173 atoms): 175 to 240 s each on one H100.", "single points in r²SCAN, HSE06, DD-PBE0, HISS, with the search for lower states, in our DFT code, 2 runs (173 atoms): 40 to 42 s each on one H100."]}